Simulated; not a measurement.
{"formula": "WSe6AtCl6", "space_group": "P-1", "property": "effective masses", "method": {"name": "r²SCAN+rVV10 without spin–orbit coupling or phonons, as the bare bands' conductivity masses, averaged over each edge's carriers at 300 K", "program": "The DFT code and BoltzTraP2 26.3.1"}, "notes": ["A carrier's mass is the harmonic mean over directions.", "The distance to the next band is the least at one k-point, among the states within 0.1 eV of the edge.", "Spin–orbit coupling on its heavy atoms can change the masses markedly.", "The moments are held in their order, which a real crystal may have lost at 300 K. Another order, even of nearly the same energy, can halve or double a heavy mass.", "Values are capped at 50 mₑ. A heavier mass is only rough, and the interpolation's noise can make it far too light.", "The remaining notes are on the crystal's structure and ground state.", "Nearly all the compounds of At from which the hull is built are copies of like elements' compounds, so a missing competing phase is likelier than usual.", "Spin–orbit coupling, left out unless a result names it, is strong in At. In our r²SCAN tests it raised four astatides' formation energies by 0.2 eV per At atom, lowered KAtF₄'s by as much, and narrowed the astatides' gaps by up to 0.9 eV.", "Without a U, the gap in r²SCAN+rVV10 of a compound with moments on an open d shell can be several times too narrow.", "The magnetic orders were compared without spin–orbit coupling, which is strong on W, and can change which is lowest.", "r²SCAN+rVV10 can choose the wrong magnetic order, or give one to a crystal that really has none."], "caution": "Some of these results are doubtful; see the notes after them.", "values": {"electron_mass_mₑ": 3.4, "electron_masses_by_direction_mₑ": {"at 17° from a": 1.8, "at 17° from the normal to the ac plane": 3.2, "normal to the ab plane": "over 50"}, "electron_density_of_states_mass_mₑ": 2.9, "effective_density_of_conduction_states_at_300_K_per_cm3": 1.2e+20, "distance_to_the_next_conduction_band_of_its_spin_eV": 0.09, "hole_mass_mₑ": 7.4, "hole_masses_by_direction_mₑ": {"at 19° from [110]": 2.9, "at 14° from [1−10]": 18, "at 2° from the normal to the ab plane": "over 50"}, "hole_density_of_states_mass_mₑ": 7.8, "effective_density_of_valence_states_at_300_K_per_cm3": 5.5e+20, "distance_to_the_next_valence_band_of_its_spin_eV": 0.74}, "structure": {"cell": {"a": 6.729, "b": 7.36, "c": 7.989, "alpha": 92.31, "beta": 98.04, "gamma": 95.32}, "sites": [["W", "1a", 0, 0, 0], ["Se", "2i", 0.3577, 0.7249, 0.6244], ["Se", "2i", 0.4346, 0.4835, 0.2264], ["Se", "2i", 0.4746, 0.243, 0.6218], ["At", "1g", 0, 0.5, 0.5], ["Cl", "2i", 0.0831, 0.0121, 0.2937], ["Cl", "2i", 0.1246, 0.7169, 0.9825], ["Cl", "2i", 0.3185, 0.1429, 0.9738]], "relaxed_in": "r²SCAN+rVV10", "starting_structure": "a guess, made by putting other elements into another crystal's structure, with its cell estimated from like compounds, by learned potentials and a fit to DFT's volumes"}, "ground_state": {"method": "r²SCAN+rVV10", "program": "dft", "energy_above_hull_meV_per_atom": 3, "magnetic_order": "antiferromagnetic", "kind_of_order_is_decided_in_this_method": false}, "notes_on_the_results": {"notes": ["Electrons: 1.78 mₑ at 17° from a, 3.21 at 17° from the normal to the ac plane and 65 normal to the ab plane, with a harmonic mean of 3.37. Their density-of-states mass, with all bands and valleys, is 2.91 mₑ. At the edge's own wavevector, the next band of its spin lies 0.23 eV higher. Among the states within 0.1 eV of the edge, that vertical distance falls to about 0.09 eV.", "Holes: 2.92 mₑ at 19° from [110], 17.9 at 14° from [1−10] and 130 at 2° from the normal to the ab plane, with a harmonic mean of 7.39. Their density-of-states mass, with all bands and valleys, is 7.80 mₑ. At the edge's own wavevector, the next band of its spin lies 0.83 eV lower. Among the states within 0.1 eV of the edge, that vertical distance falls to about 0.74 eV.", "The gap of these bands, 0.30 eV, is well under HSE06's, 1.20, so their edges may be other states than the real ones, or have other shapes.", "The magnetic cell is twice as large as the crystal's primitive cell. That folds the bands, so the next band can be the same one, brought from another wavevector.", "The remaining notes are on the crystal's structure and ground state.", "The magnetic order is undecided, since the lowest states are too close to rank with confidence.", "The gap depends on the order: in r²SCAN+rVV10 and on the same k-points, another state, with a net moment of 1.0 μB per formula unit, has a gap that is 0.08 eV narrower.", "The ground state's band edges weren't searched for again with spin–orbit coupling, so its gap with that may be too wide."], "on_the_method": {"known_error": "We have no test on magnets or on bands as narrow as its electrons' and holes', whose masses depend strongly on the functional, and whose real carriers often hop as small polarons."}}, "run_times": {"this_property": ["r²SCAN+rVV10 single point with band energies, 6 runs (28 atoms, 60 k-points, spin-polarised): from 5.1 min (bands at 1 k-point) to 20 min (bands at 320 k-points) on 16 vCPUs (Intel Xeon), summing to 69 min.", "BoltzTraP2, band interpolation and Boltzmann transport (28 atoms, 8 bands, 330 irreducible k-points): 3 s on 4 vCPUs (AMD EPYC).", "Together these used 19 vCPU-hours."]}}